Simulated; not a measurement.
{"series": "Wet etching of SiH₂(GeH₃)–GeH₃ by F⁻", "what_changes": "the number of explicit waters", "about": "These values are gathered from the members' own records, and the series may have further members that aren't given here. A pair of members is compared in the methods that have both. The methods disagree on it if two put it in opposite orders, each by more than any stated margin, and it's otherwise too close to tell if one is within that margin. Signs are counted likewise. A percentage is null where the mean size is within the margin. Agreement between methods doesn't show that they're right.", "quantities": [{"quantity": "the free-energy barrier at 25 °C, in kJ/mol, as the largest rise from the separate reactants, their complex or an intermediate", "methods_and_checks": ["Each cluster is a free molecule, whose name gives the bond that breaks after a dash, or as atoms 1 and 2 of its SMILES, and one step's rate isn't a film's etch rate. The functionals' values are def2-TZVPD single points by PySCF 2.15.1, in SMD water unless another continuum is named, on B3LYP-D4's structures, which a learned potential proposed, and with B3LYP-D4's vibrations. Any CCSD(T) is Psi4 1.11's DLPNO, with MP2's correction to the basis limit and ωB97M-V's solvation. The separate reactants are the cluster alone, and the etchant with its waters, each at 1 mol/L but for water, which is pure. Every method's barrier is along the path whose top is the lowest found by ωB97M-V, though it may start from a minimum beside that path, and every method's highest free energy is on that same path, which needn't be the lowest by the other methods. These calculations missed their check against measurements. ωB97M-V's barriers are 13 kJ/mol (17%) off on average for molecules in water, and order 49 of 53 clearly different pairs rightly, but its differences are about as far off as the measured ones are large. Against films' etch rates it's 27 kJ/mol (30%) off for Si, Ge and their compounds, and 44 (54%) too low for metals' oxides. It orders only 24 of 35 clear pairs of films rightly, and wrongly makes nitride faster than silica in dilute HF, and Ge slower than Si in H₂O₂.", {"for": ["no further water molecules", "1 further water molecule"], "about": "The continuum alone hydrates a small ion too weakly, so with few waters the separate reactants lie too high, by tens of kJ/mol where there are none, and the levels above them are too low. The barrier can still be much higher, with so little water to carry a proton or hydrate the group that leaves."}], "members": [{"member": "no further water molecules", "note": "Associative. Its record lists a doubt.", "ωB97M-V": 24.5, "PBE0-D3(BJ)": 35.7, "r²SCAN-D4": 31.7, "LC-ωPBE-D3(BJ)": 38.3, "CCSD(T)": 24.8, "ωB97M-V in C-PCM": 31.4}, {"member": "1 further water molecule", "note": "Associative.", "ωB97M-V": 39.8, "PBE0-D3(BJ)": 48.7, "r²SCAN-D4": 34.8, "LC-ωPBE-D3(BJ)": 59.3, "CCSD(T)": 47.8, "ωB97M-V in C-PCM": 31.8}, {"member": "2 further water molecules", "note": "Associative. Its record lists a doubt.", "ωB97M-V": 63.2, "PBE0-D3(BJ)": 73.1, "r²SCAN-D4": 60.3, "LC-ωPBE-D3(BJ)": 81.7, "CCSD(T)": 72.2, "ωB97M-V in C-PCM": 54.8}, {"member": "3 further water molecules", "note": "Associative.", "ωB97M-V": 77.5, "PBE0-D3(BJ)": 87.0, "r²SCAN-D4": 78.8, "LC-ωPBE-D3(BJ)": 101.3, "CCSD(T)": 89.4, "ωB97M-V in C-PCM": 69.3}, {"member": "4 further water molecules", "note": "Associative.", "ωB97M-V": 95.6, "PBE0-D3(BJ)": 100.7, "r²SCAN-D4": 89.4, "LC-ωPBE-D3(BJ)": 114.0, "ωB97M-V in C-PCM": 79.1}, {"member": "6 further water molecules", "note": "Associative.", "ωB97M-V": 92.6, "PBE0-D3(BJ)": 98.4, "r²SCAN-D4": 90.1, "LC-ωPBE-D3(BJ)": 114.2, "ωB97M-V in C-PCM": 74.5}], "agreement": {"margin": 4.0, "all methods": {"on_each_member's_sign": {"agree": 6, "disagree": 0}, "on_each_pair's_order": {"agree": 13, "disagree": 0, "too_close_to_tell": 2}}, "PBE0-D3(BJ) against ωB97M-V": {"on_each_member's_sign": {"agree": 6, "disagree": 0}, "on_each_pair's_order": {"agree": 14, "disagree": 0, "too_close_to_tell": 1}, "mean_difference": 8.4, "mean_absolute_difference_as_percent_of_the_mean_size": 12.8, "mean_absolute_difference_in_changes_between_members_as_percent_of_their_mean_size": 8.2}, "r²SCAN-D4 against ωB97M-V": {"on_each_member's_sign": {"agree": 6, "disagree": 0}, "on_each_pair's_order": {"agree": 13, "disagree": 0, "too_close_to_tell": 2}, "mean_difference": -1.35, "mean_absolute_difference_as_percent_of_the_mean_size": 6.4, "mean_absolute_difference_in_changes_between_members_as_percent_of_their_mean_size": 16.3}, "LC-ωPBE-D3(BJ) against ωB97M-V": {"on_each_member's_sign": {"agree": 6, "disagree": 0}, "on_each_pair's_order": {"agree": 14, "disagree": 0, "too_close_to_tell": 1}, "mean_difference": 19.3, "mean_absolute_difference_as_percent_of_the_mean_size": 29.4, "mean_absolute_difference_in_changes_between_members_as_percent_of_their_mean_size": 11.5}, "ωB97M-V in C-PCM against ωB97M-V": {"on_each_member's_sign": {"agree": 6, "disagree": 0}, "on_each_pair's_order": {"agree": 13, "disagree": 0, "too_close_to_tell": 2}, "mean_difference": -8.72, "mean_absolute_difference_as_percent_of_the_mean_size": 16.8, "mean_absolute_difference_in_changes_between_members_as_percent_of_their_mean_size": 28.5}, "CCSD(T) against ωB97M-V": {"on_each_member's_sign": {"agree": 4, "disagree": 0}, "on_each_pair's_order": {"agree": 6, "disagree": 0}, "mean_difference": 7.3, "mean_absolute_difference_as_percent_of_the_mean_size": 14.2, "mean_absolute_difference_in_changes_between_members_as_percent_of_their_mean_size": 19.6}}}, {"quantity": "the path's highest free energy above the separate reactants at 25 °C, in kJ/mol", "methods_and_checks": ["Each cluster is a free molecule, whose name gives the bond that breaks after a dash, or as atoms 1 and 2 of its SMILES, and one step's rate isn't a film's etch rate. The functionals' values are def2-TZVPD single points by PySCF 2.15.1, in SMD water unless another continuum is named, on B3LYP-D4's structures, which a learned potential proposed, and with B3LYP-D4's vibrations. Any CCSD(T) is Psi4 1.11's DLPNO, with MP2's correction to the basis limit and ωB97M-V's solvation. The separate reactants are the cluster alone, and the etchant with its waters, each at 1 mol/L but for water, which is pure. Every method's barrier is along the path whose top is the lowest found by ωB97M-V, though it may start from a minimum beside that path, and every method's highest free energy is on that same path, which needn't be the lowest by the other methods. These calculations missed their check against measurements. ωB97M-V's barriers are 13 kJ/mol (17%) off on average for molecules in water, and order 49 of 53 clearly different pairs rightly, but its differences are about as far off as the measured ones are large. Against films' etch rates it's 27 kJ/mol (30%) off for Si, Ge and their compounds, and 44 (54%) too low for metals' oxides. It orders only 24 of 35 clear pairs of films rightly, and wrongly makes nitride faster than silica in dilute HF, and Ge slower than Si in H₂O₂.", {"for": ["no further water molecules", "1 further water molecule"], "about": "The continuum alone hydrates a small ion too weakly, so with few waters the separate reactants lie too high, by tens of kJ/mol where there are none, and the levels above them are too low. The barrier can still be much higher, with so little water to carry a proton or hydrate the group that leaves."}], "members": [{"member": "no further water molecules", "ωB97M-V": 20.0, "PBE0-D3(BJ)": 23.9, "r²SCAN-D4": 17.8, "LC-ωPBE-D3(BJ)": 24.8, "CCSD(T)": 23.7, "ωB97M-V in C-PCM": 21.7}, {"member": "1 further water molecule", "ωB97M-V": 39.8, "PBE0-D3(BJ)": 48.7, "r²SCAN-D4": 34.8, "LC-ωPBE-D3(BJ)": 59.3, "CCSD(T)": 47.8, "ωB97M-V in C-PCM": 31.8}, {"member": "2 further water molecules", "ωB97M-V": 63.2, "PBE0-D3(BJ)": 73.1, "r²SCAN-D4": 60.3, "LC-ωPBE-D3(BJ)": 81.7, "CCSD(T)": 72.2, "ωB97M-V in C-PCM": 54.8}, {"member": "3 further water molecules", "ωB97M-V": 77.5, "PBE0-D3(BJ)": 87.0, "r²SCAN-D4": 78.8, "LC-ωPBE-D3(BJ)": 101.3, "CCSD(T)": 89.4, "ωB97M-V in C-PCM": 69.3}, {"member": "4 further water molecules", "ωB97M-V": 95.6, "PBE0-D3(BJ)": 100.7, "r²SCAN-D4": 89.4, "LC-ωPBE-D3(BJ)": 114.0, "ωB97M-V in C-PCM": 79.1}, {"member": "6 further water molecules", "ωB97M-V": 92.6, "PBE0-D3(BJ)": 98.4, "r²SCAN-D4": 90.1, "LC-ωPBE-D3(BJ)": 114.2, "ωB97M-V in C-PCM": 74.5}], "agreement": {"margin": 4.0, "all methods": {"on_each_member's_sign": {"agree": 6, "disagree": 0}, "on_each_pair's_order": {"agree": 14, "disagree": 0, "too_close_to_tell": 1}}, "PBE0-D3(BJ) against ωB97M-V": {"on_each_member's_sign": {"agree": 6, "disagree": 0}, "on_each_pair's_order": {"agree": 14, "disagree": 0, "too_close_to_tell": 1}, "mean_difference": 7.18, "mean_absolute_difference_as_percent_of_the_mean_size": 11.1, "mean_absolute_difference_in_changes_between_members_as_percent_of_their_mean_size": 8.4}, "r²SCAN-D4 against ωB97M-V": {"on_each_member's_sign": {"agree": 6, "disagree": 0}, "on_each_pair's_order": {"agree": 14, "disagree": 0, "too_close_to_tell": 1}, "mean_difference": -2.92, "mean_absolute_difference_as_percent_of_the_mean_size": 5.2, "mean_absolute_difference_in_changes_between_members_as_percent_of_their_mean_size": 8.4}, "LC-ωPBE-D3(BJ) against ωB97M-V": {"on_each_member's_sign": {"agree": 6, "disagree": 0}, "on_each_pair's_order": {"agree": 14, "disagree": 0, "too_close_to_tell": 1}, "mean_difference": 17.8, "mean_absolute_difference_as_percent_of_the_mean_size": 27.4, "mean_absolute_difference_in_changes_between_members_as_percent_of_their_mean_size": 19.2}, "ωB97M-V in C-PCM against ωB97M-V": {"on_each_member's_sign": {"agree": 6, "disagree": 0}, "on_each_pair's_order": {"agree": 14, "disagree": 0, "too_close_to_tell": 1}, "mean_difference": -9.58, "mean_absolute_difference_as_percent_of_the_mean_size": 15.7, "mean_absolute_difference_in_changes_between_members_as_percent_of_their_mean_size": 22.6}, "CCSD(T) against ωB97M-V": {"on_each_member's_sign": {"agree": 4, "disagree": 0}, "on_each_pair's_order": {"agree": 6, "disagree": 0}, "mean_difference": 8.15, "mean_absolute_difference_as_percent_of_the_mean_size": 16.3, "mean_absolute_difference_in_changes_between_members_as_percent_of_their_mean_size": 13.1}}}]}